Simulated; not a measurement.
{"formula": "LiSr3OsO6", "space_group": "R-3c", "property": "Bader charges", "method": {"name": "r²SCAN, with Bader's analysis of the density", "program": "our DFT code", "known_error": "In our tests on over 100 crystals, our DFT code's and VASP's mean charges of an element differed by 0.01 e in the median, and by about 0.3 e at most, in perchlorates, where our DFT code's match a calculation with all the electrons."}, "notes": ["A Bader charge is not an oxidation state: in a salt it's usually smaller, and in an alloy it also counts how the atoms share the space.", "Our own script averages the atoms' charges, and gives any maximum of the density on a bond between two like atoms of a non-metal or metalloid to those atoms.", "The values leave out spin–orbit coupling.", "The remaining notes are on the crystal's structure and ground state.", "With spin–orbit coupling a gap in r²SCAN is usually too narrow, so it needn't be nearer the real one than the gap without.", "The magnetic orders were compared without spin–orbit coupling, which is strong on Os, and can change which is lowest.", "r²SCAN can choose the wrong magnetic order, or give one to a crystal that really has none."], "caution": "The crystal's structure or ground state is in some doubt; see the notes after the results.", "structure": {"cell": {"a": 9.672, "c": 11.131}, "sites": [["Li", "6a", 0, 0, 0.25], ["Sr", "18e", 0.357, 0, 0.25], ["Os", "6b", 0, 0, 0], ["O", "36f", 0.0218, 0.1742, 0.3948]], "relaxed_in": "r²SCAN", "starting_structure": "a guess, made by putting other elements into another crystal's structure, and relaxing or resizing it with learned potentials"}, "values": {"mean_charges_e": {"Li": 0.91, "Sr": 1.59, "Os": 2.23, "O": -1.32}, "mean_basin_volumes_Å3": {"Li": 3.5, "Sr": 16.3, "Os": 10.5, "O": 14.6}}, "ground_state": {"method": "r²SCAN", "program": "our DFT code", "energy_above_hull_meV_per_atom": 0, "magnetic_order": "antiferromagnetic"}, "notes_on_the_results": {"notes": ["The remaining notes are on the crystal's structure and ground state.", "Without a U, the gap in r²SCAN of a compound with moments on an open d shell can be several times too narrow."]}, "run_times": {"this_property": ["Our DFT code, r²SCAN single point with Bader charges (22 atoms, 128 k-points, spin-polarised): 23 s on 16 vCPUs (Intel Xeon)."]}}